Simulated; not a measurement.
{"material": "amorphous Ge₃₇S₆₃", "family": "chalcogenide glasses", "design": {"Ge": 37, "As": 0, "Sb": 0, "Si": 0, "Ga": 0, "chalcogens": {"S": 100}}, "nominal_atomic_percent": {"Ge": 37, "S": 63.0}, "method": "One small cell of this glass, which a learned potential quenched from the melt. r²SCAN-D3 in the DFT code relaxed the atoms without spin, in a cell whose volume the potential had set, and HSE06 was run on the result. A gap lies between a cell's highest filled and lowest empty levels at Γ. The gap without tail states leaves about four orbitals per hundred atoms out of each band. The formation energy is from the elements' crystals, with no correction. The quench is many orders of magnitude faster than any real melt's, and the glass has no hydrogen or pores, so a deposited film may be denser or lighter. This composition may crystallise or unmix when it is really melted. In tests r²SCAN-D3 lowered the potential's resting cells by 20 to 75 meV/atom, so the potential's structures are approximate.", "check_against_measurements": "None of these values has been checked against measurements.", "atoms_in_the_cell": {"Ge": 30, "S": 51}, "shows_crystalline_order": false, "formation_energy_ev_per_atom": -0.261, "r2scan_gap_ev": 0.796, "r2scan_gap_without_tail_states_ev": 2.214, "hse06_gap_ev": 1.219, "hse06_gap_without_tail_states_ev": 2.861, "relaxation": {"converged": true, "steps": 13, "energy_change_ev": -1.391, "largest_force_left_ev_per_angstrom": 0.069}, "structure_from_the_learned_potential": {"cubic_cell_side_angstrom": 13.08, "positions_angstrom": {"Ge": [[5.62, 3.652, 1.12], [12.027, 3.931, 12.094], [9.348, 1.14, 3.797], [8.687, 4.168, 5.129], [9.567, 10.085, 11.379], [6.052, 8.478, 4.383], [2.105, 9.803, 12.666], [9.752, 6.35, 7.83], [12.005, 9.472, 0.749], [0.955, 12.844, 4.449], [7.562, 6.918, 11.025], [0.101, 10.158, 6.485], [0.762, 0.032, 8.352], [9.219, 3.548, 0.976], [6.914, 5.376, 3.75], [8.99, 9.681, 8.526], [4.518, 7.352, 9.421], [12.144, 6.881, 10.49], [4.149, 2.483, 11.889], [12.958, 9.603, 3.548], [2.179, 7.631, 7.56], [3.222, 0.709, 6.888], [8.004, 12.705, 9.794], [12.449, 6.4, 5.349], [0.741, 1.727, 11.318], [4.755, 10.222, 1.694], [7.395, 10.997, 3.857], [5.82, 1.491, 9.12], [4.45, 8.588, 11.587], [11.024, 4.114, 4.281]], "S": [[0.061, 7.993, 2.04], [5.97, 9.442, 13.064], [3.309, 10.432, 10.921], [5.359, 3.707, 3.309], [8.02, 1.815, 9.373], [6.418, 6.235, 9.133], [4.231, 8.55, 3.105], [7.606, 9.373, 10.313], [2.709, 11.103, 1.28], [7.865, 8.902, 3.149], [1.554, 2.003, 7.631], [11.92, 5.933, 7.542], [4.156, 8.672, 7.611], [12.088, 11.156, 2.221], [6.177, 10.34, 5.626], [9.354, 12.01, 4.234], [8.825, 8.178, 6.908], [5.776, 12.551, 10.089], [5.904, 6.562, 5.458], [8.547, 4.559, 7.341], [4.639, 3.227, 9.855], [3.71, 4.256, 0.082], [10.686, 4.769, 2.123], [12.108, 6.056, 12.662], [7.428, 4.926, 0.671], [8.615, 11.752, 7.838], [11.619, 9.045, 5.281], [2.705, 12.013, 8.138], [5.325, 1.388, 6.951], [0.003, 9.966, 11.957], [2.804, 7.705, 12.891], [5.983, 11.982, 2.423], [9.911, 3.241, 11.941], [1.688, 6.781, 5.576], [8.659, 1.492, 1.693], [3.124, 0.412, 4.702], [5.867, 1.718, 0.01], [2.614, 6.134, 9.169], [0.235, 3.647, 10.269], [9.759, 6.372, 10.082], [2.743, 0.791, 11.568], [7.97, 2.031, 5.263], [0.654, 9.094, 8.332], [10.931, 9.731, 9.629], [13.042, 2.358, 0.243], [11.431, 1.861, 4.14], [1.645, 10.371, 4.797], [12.731, 0.057, 10.286], [9.89, 8.949, 0.185], [12.352, 12.212, 6.898], [9.206, 12.271, 11.643]]}}, "structure_relaxed_by_dft": {"cubic_cell_side_angstrom": 13.08, "positions_angstrom": {"Ge": [[5.665, 3.456, 1.16], [12.052, 3.877, 12.207], [9.365, 0.997, 3.77], [8.763, 4.063, 5.041], [9.433, 10.31, 11.357], [6.09, 8.324, 4.473], [2.092, 9.766, 12.726], [9.859, 6.275, 7.862], [11.894, 9.623, 0.8], [0.243, 0.017, 4.48], [7.739, 6.833, 11.153], [0.279, 10.308, 6.458], [0.832, 0.161, 8.433], [9.23, 3.464, 0.963], [7.091, 5.401, 3.581], [9.046, 9.674, 8.5], [4.644, 7.27, 9.554], [12.204, 7.054, 10.569], [4.187, 2.347, 11.947], [12.925, 9.786, 3.554], [2.327, 7.715, 7.665], [2.954, 1.081, 6.71], [7.866, 12.752, 9.582], [12.564, 6.577, 5.393], [0.73, 1.652, 11.427], [4.749, 10.047, 1.75], [7.366, 10.839, 3.808], [5.651, 1.483, 8.886], [4.365, 8.555, 11.647], [11.199, 4.043, 4.305]], "S": [[12.733, 8.051, 2.167], [5.939, 9.307, 13.042], [3.182, 10.317, 10.889], [5.575, 3.575, 3.32], [7.863, 1.818, 9.082], [6.475, 6.068, 9.355], [4.278, 8.393, 3.14], [7.657, 9.357, 10.292], [2.734, 11.024, 1.359], [7.871, 8.767, 3.148], [1.382, 2.22, 7.848], [12.069, 6.23, 7.625], [4.363, 8.638, 7.792], [12.232, 11.372, 2.146], [6.239, 10.249, 5.652], [9.341, 11.845, 3.989], [8.849, 8.118, 6.985], [5.65, 12.494, 9.756], [6.098, 6.407, 5.489], [8.824, 4.443, 7.327], [4.553, 3.106, 9.884], [3.773, 4.143, 0.091], [10.723, 4.627, 2.085], [12.442, 6.021, 12.617], [7.391, 4.665, 0.393], [8.662, 11.718, 7.745], [11.639, 9.381, 5.355], [2.745, 12.239, 7.866], [5.076, 1.699, 6.716], [13.048, 9.876, 12.028], [2.756, 7.663, 12.953], [5.936, 11.83, 2.407], [9.944, 3.284, 11.919], [1.802, 6.811, 5.73], [8.741, 1.38, 1.646], [2.261, 1.115, 4.608], [5.807, 1.466, 0.079], [2.601, 6.293, 9.377], [0.176, 3.508, 10.341], [9.859, 6.221, 10.107], [2.7, 0.707, 11.656], [8.16, 1.867, 5.35], [0.844, 9.326, 8.324], [10.919, 9.836, 9.738], [13.022, 2.246, 0.34], [11.505, 1.712, 4.027], [1.682, 10.37, 4.713], [12.802, 13.009, 10.317], [9.757, 9.255, 0.209], [12.48, 12.382, 6.851], [8.994, 12.463, 11.514]]}}, "run_times": ["a learned potential's quench at 0.5 K/ps in LAMMPS, 4 melts to a run, 4 runs (400 atoms): 6,457 to 7,857 s each on 4 vCPUs (AMD EPYC, Intel Xeon).", "a learned potential's quench of 6 small cells in LAMMPS (81 atoms): 324 s on 4 vCPUs (AMD EPYC).", "r²SCAN-D3 relaxation, 6 runs (81 atoms): 57 to 189 s each on 16 vCPUs (AMD EPYC).", "r²SCAN-D3 single point, 6 runs (81 atoms): 6 to 14 s each on 16 vCPUs (AMD EPYC, Intel Xeon).", "HSE06 single point, 6 runs (81 atoms): 22 to 55 s each on 16 vCPUs (AMD EPYC, Intel Xeon)."]}